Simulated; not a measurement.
{"material": "Amm2 BaTiO₃(100) on P-6m2 InSe(0001)", "family": "junctions of semiconductors and insulators", "design": {"substrate": "InSe P-6m2", "film": "BaTiO3 Amm2", "fit": 1}, "method": "One abrupt interface between two stoichiometric slabs in vacuum, at 0 K, with the film strained to the substrate. Indices are on the axes of each space group's standard setting. Each crystal was relaxed beforehand in r²SCAN+rVV10 in VASP. The learned potential PET-MAD ranked its faces and endings, and with D3 chose the arrangement, and but for magnetic metals and some other magnets set the film's thinning and inner displacements and each slab's far face, which DFT holds as they are. r²SCAN+rVV10 in our DFT code (PAW, 480 eV, dipole correction) relaxed up to 6 Å on each side of the interface, and the same atoms of each slab alone, for up to three pairs of endings. The values are those of the pair with the highest work of separation less the cost of its two cuts, which is the potential's less what the bare slabs gain in DFT. Band edges are those of the unstrained bulk crystals in HSE06, plus any spin–orbit shift from r²SCAN in VASP, lined up by the atoms' potentials in each slab's middle, and followed to the interface along any field there.", "check_against_measurements": {"summary": "The valence offsets were compared with published measurements on 103 pairs, whatever face was measured, and the conduction offsets on 40, many of them derived from measured gaps. They were 0.91 and 0.93 eV off (root mean square). Half of the valence offsets were within 0.38 eV, but 19 missed by over 1 eV, and the worst by 3.9 eV. Sorted afterwards, those with a face that is said to be made neutral by a partly filled plane, or with a warning of a field, did no better than predicting no change, and those with a gap of over 6 eV were about 1.2 eV off. The work and the dipole are unchecked. About a fifth of the library was added after this comparison: most of its magnets, ordered alloys and semimetals, every crystal of over 24 atoms, and those with Pr, Nd or a noble gas.", "properties": {"valence offset": {"bar": "missed, with a mean error in a change of 0.92 eV, against a bar of 0.35 and 1.76 for predicting no change", "least_change_taken_as_resolved": "0.95 eV"}, "conduction offset": {"bar": "missed, with a mean error in a change of 0.70 eV, against a bar of 0.35 and 1.42 for predicting no change", "least_change_taken_as_resolved": "0.95 eV"}}}, "warnings": ["Nothing tests how far the two crystals would react in time, or whether this interface could be grown. Other faces, endings or oxygen contents can give very different values."], "substrate": {"formula": "InSe", "space_group": "P-6m2", "lattice_lengths_A": [4.026, 4.026, 16.891], "face": "(0001)", "cells_in_the_ending": 1, "outer_planes_before_relaxing": "Se, In at 1.3 Å", "on_the_relaxed_bare_face": "each element's outermost atom lies at a depth of 0.0 Å for Se and 1.3 Å for In", "hse06_gap_eV": 1.1, "r2scan_rvv10_gap_without_spin_orbit_coupling_eV": 0.79, "spin_orbit_coupling_included": true, "bare_ionisation_energy_eV": 5.66, "bare_electron_affinity_eV": 4.56}, "film": {"formula": "BaTiO3", "space_group": "Amm2", "lattice_lengths_A": [3.972, 5.668, 5.683], "face": "(100)", "cells_in_the_ending": 1, "outer_planes_before_relaxing": "TiO₂, BaO at 2.0 Å", "on_the_relaxed_bare_face": "each element's outermost atom lies at a depth of 0.0 Å for O, 0.1 Å for Ti and 1.9 Å for Ba", "note": "The lattice lengths are the unstrained crystal's, and the bare levels the strained film's.", "hse06_gap_eV": 3.52, "r2scan_rvv10_gap_without_spin_orbit_coupling_eV": 2.44, "spin_orbit_coupling_included": true, "bare_ionisation_energy_eV": 7.46, "bare_electron_affinity_eV": 3.94}, "fit": "5 cells of BaTiO₃(100) on 6 of InSe(0001), with [011] along [11-20], in 84.2 Å² and 221 atoms; the film is strained by +4.2% and +0.3% in the plane and −1.2% along its normal", "values": {"valence_offset_eV": -1.67, "conduction_offset_eV": 0.75, "work_of_separation_J_per_m2": 0.34, "shortest_distance_across_A": 2.99, "interface_dipole_eV": 0.13, "alignment": "straddling (type I), with the lower conduction edge in InSe and the higher valence edge in InSe"}, "standard_errors": {}, "definitions": {"valence_offset_eV": "The film's valence edge less the substrate's.", "conduction_offset_eV": "The film's conduction edge less the substrate's.", "work_of_separation_J_per_m2": "The energy to part the interface into two relaxed slabs, with the film still strained.", "shortest_distance_across_A": "The shortest distance between an atom of the substrate and one of the film.", "interface_dipole_eV": "How far joining raises the film's levels against the substrate's, from where a common vacuum level puts them."}, "search": ["the learned potential PET-MAD, with D3's dispersion, relaxed 32 placings of 2 pairs of endings, and has a work of separation of 0.39 J/m² for this one", "InSe ends, before relaxing and in one cell of its face, in Se, In at 1.3 Å", "BaTiO₃ ends, before relaxing and in one cell of its face, in TiO₂, BaO at 2.0 Å"], "other_endings": ["in the same DFT with BaTiO₃ ending in BaO, TiO₂ at 2.0 Å, which ranks 0.03 J/m² behind: valence offset +0.62 eV, conduction offset +3.03 eV, dipole −0.96 eV and work of separation 0.31 J/m², with a bare ionisation energy of 4.08 eV for BaTiO₃ and O–Se nearest across (its joined cell's furthest atom, of Ba, moved 0.14 Å; less sure, for a field in a slab and charge in r²SCAN's own bands)"], "bonding": "shortest distance across 2.99 Å (Ti–Se, the film's atom first); contacts within 1.17 times their covalent radii and 0.7 Å of both atoms' shortest: Ti–Se 2.4 per nm² at 2.99–3.22 Å", "structure": {"cell_A": [[4.026, 0.0, 0.0], [0.0, 20.92, 0.0], [0.0, 0.0, 64.8]], "symbols": "Se In In Se Se In In Se Se In In Se Se In In Se Se In In Se Se In In Se Se In In Se Se In In Se Se In In Se Se In In Se Se In In Se Se In In Se Se In In Se Se In In Se Se In In Se Se In In Se Se In In Se Se In In Se Se In In Se Se In In Se Se In In Se Se In In Se Se In In Se Se In In Se Ba O Ti O O Ba O Ti O O Ba O Ti O O Ba O Ti O O Ba O Ti O O Ba O Ti O O Ba O Ti O O Ba O Ti O O Ba O Ti O O Ba O Ti O O Ba O Ti O O Ba O Ti O O Ba O Ti O O Ba O Ti O O Ba O Ti O O Ba O Ti O O Ba O Ti O O Ba O Ti O O Ba O Ti O O Ba O Ti O O Ba O Ti O O Ba O Ti O O Ba O Ti O O Ba O Ti O O Ba O Ti O O", "substrate_atoms": 96, "positions_from_the_learned_potential_A": [[0.0, 0.01, 6.81], [0.0, 2.33, 8.08], [0.0, 2.32, 10.87], [0.0, 0.0, 12.14], [2.01, 1.16, 15.26], [0.0, 0.0, 16.53], [0.0, 0.0, 19.32], [2.01, 1.16, 20.58], [0.0, 0.0, 23.71], [0.0, 2.32, 24.97], [0.0, 2.32, 27.76], [0.0, 0.0, 29.03], [2.01, 1.16, 32.15], [0.0, 20.92, 33.41], [4.02, 0.02, 36.21], [2.02, 1.18, 37.46], [2.02, 3.49, 6.81], [2.02, 5.82, 8.08], [2.01, 5.81, 10.87], [2.01, 3.49, 12.14], [0.0, 4.65, 15.26], [2.01, 3.49, 16.53], [2.01, 3.49, 19.32], [0.0, 4.65, 20.58], [2.01, 3.49, 23.71], [2.01, 5.81, 24.97], [2.01, 5.81, 27.76], [2.01, 3.49, 29.03], [0.0, 4.65, 32.15], [2.01, 3.5, 33.42], [2.0, 3.53, 36.22], [4.01, 4.73, 37.45], [0.0, 6.98, 6.81], [0.0, 9.3, 8.08], [0.0, 9.3, 10.87], [0.0, 6.97, 12.14], [2.01, 8.14, 15.26], [0.0, 6.97, 16.53], [0.0, 6.97, 19.32], [2.01, 8.14, 20.58], [0.0, 6.97, 23.71], [0.0, 9.3, 24.97], [0.0, 9.3, 27.76], [0.0, 6.97, 29.03], [2.01, 8.14, 32.15], [4.03, 6.98, 33.4], [4.0, 7.04, 36.17], [1.99, 8.12, 37.48], [2.02, 10.47, 6.81], [2.02, 12.79, 8.08], [2.01, 12.78, 10.87], [2.01, 10.46, 12.14], [0.0, 11.62, 15.26], [2.01, 10.46, 16.53], [2.01, 10.46, 19.32], [0.0, 11.62, 20.58], [2.01, 10.46, 23.71], [2.01, 12.78, 24.97], [2.01, 12.78, 27.76], [2.01, 10.46, 29.03], [0.0, 11.62, 32.15], [2.01, 10.46, 33.42], [1.99, 10.41, 36.19], [4.01, 11.54, 37.47], [0.0, 13.95, 6.81], [0.0, 16.28, 8.08], [0.0, 16.27, 10.87], [0.0, 13.95, 12.14], [2.01, 15.11, 15.26], [0.0, 13.95, 16.53], [0.0, 13.95, 19.32], [2.01, 15.11, 20.58], [0.0, 13.95, 23.71], [0.0, 16.27, 24.97], [0.0, 16.27, 27.76], [0.0, 13.95, 29.03], [2.01, 15.11, 32.15], [0.0, 13.93, 33.41], [0.01, 13.89, 36.2], [2.03, 15.07, 37.47], [2.02, 17.44, 6.81], [2.02, 19.76, 8.08], [2.01, 19.76, 10.87], [2.01, 17.43, 12.14], [0.0, 18.6, 15.26], [2.01, 17.43, 16.53], [2.01, 17.43, 19.32], [0.0, 18.6, 20.58], [2.01, 17.43, 23.71], [2.01, 19.76, 24.97], [2.01, 19.76, 27.76], [2.01, 17.43, 29.03], [0.0, 18.6, 32.15], [2.01, 17.44, 33.43], [2.01, 17.39, 36.24], [4.01, 18.59, 37.49], [1.72, 16.38, 57.93], [3.79, 18.66, 57.99], [3.7, 18.44, 56.12], [3.76, 16.58, 56.12], [1.78, 18.59, 56.1], [1.72, 16.41, 54.1], [3.79, 18.64, 54.11], [3.69, 18.42, 52.17], [3.76, 16.62, 52.17], [1.79, 18.6, 52.17], [1.72, 16.41, 50.21], [3.79, 18.63, 50.21], [3.69, 18.42, 48.24], [3.76, 16.62, 48.25], [1.79, 18.6, 48.24], [1.72, 16.41, 46.28], [3.79, 18.63, 46.28], [3.66, 18.44, 44.33], [3.76, 16.63, 44.35], [1.81, 18.61, 44.32], [1.71, 16.44, 42.33], [3.8, 18.6, 42.33], [3.67, 18.36, 40.44], [3.79, 16.59, 40.41], [1.87, 18.58, 40.35], [1.72, 20.56, 57.93], [3.79, 1.92, 57.99], [3.7, 1.7, 56.12], [3.76, 20.76, 56.12], [1.78, 1.85, 56.1], [1.72, 20.59, 54.1], [3.79, 1.9, 54.11], [3.69, 1.69, 52.17], [3.76, 20.8, 52.17], [1.79, 1.87, 52.17], [1.72, 20.59, 50.21], [3.79, 1.9, 50.21], [3.69, 1.69, 48.24], [3.76, 20.8, 48.25], [1.79, 1.87, 48.24], [1.72, 20.59, 46.28], [3.79, 1.9, 46.28], [3.66, 1.64, 44.35], [3.76, 20.76, 44.34], [1.81, 1.84, 44.36], [1.71, 20.57, 42.23], [3.79, 1.87, 42.43], [3.65, 1.73, 40.56], [3.78, 20.89, 40.42], [1.83, 1.93, 40.51], [1.72, 3.83, 57.93], [3.79, 6.1, 57.99], [3.7, 5.89, 56.12], [3.76, 4.03, 56.12], [1.78, 6.03, 56.1], [1.72, 3.85, 54.1], [3.79, 6.08, 54.11], [3.69, 5.87, 52.17], [3.76, 4.06, 52.17], [1.79, 6.05, 52.17], [1.72, 3.86, 50.21], [3.79, 6.08, 50.21], [3.69, 5.87, 48.24], [3.76, 4.06, 48.25], [1.79, 6.05, 48.24], [1.72, 3.86, 46.28], [3.79, 6.08, 46.28], [3.66, 5.91, 44.33], [3.76, 4.1, 44.34], [1.82, 6.08, 44.3], [1.71, 3.85, 42.37], [3.81, 6.07, 42.32], [3.68, 5.74, 40.48], [3.78, 3.98, 40.52], [1.87, 5.99, 40.33], [1.72, 8.01, 57.93], [3.79, 10.29, 57.99], [3.7, 10.07, 56.12], [3.76, 8.21, 56.12], [1.78, 10.22, 56.1], [1.72, 8.04, 54.1], [3.79, 10.27, 54.11], [3.69, 10.05, 52.17], [3.76, 8.25, 52.17], [1.79, 10.23, 52.17], [1.72, 8.04, 50.21], [3.79, 10.26, 50.21], [3.69, 10.05, 48.24], [3.76, 8.25, 48.25], [1.79, 10.23, 48.24], [1.72, 8.04, 46.28], [3.79, 10.26, 46.28], [3.66, 10.05, 44.32], [3.77, 8.23, 44.31], [1.82, 10.22, 44.32], [1.73, 8.06, 42.19], [3.8, 10.28, 42.36], [3.68, 10.14, 40.47], [3.8, 8.39, 40.37], [1.86, 10.34, 40.36], [1.72, 12.2, 57.93], [3.79, 14.47, 57.99], [3.7, 14.25, 56.12], [3.76, 12.4, 56.12], [1.78, 14.4, 56.1], [1.72, 12.22, 54.1], [3.79, 14.45, 54.11], [3.69, 14.24, 52.17], [3.76, 12.43, 52.17], [1.79, 14.42, 52.17], [1.72, 12.22, 50.21], [3.79, 14.45, 50.21], [3.69, 14.24, 48.24], [3.76, 12.43, 48.25], [1.79, 14.42, 48.24], [1.72, 12.22, 46.28], [3.79, 14.45, 46.28], [3.66, 14.23, 44.36], [3.76, 12.42, 44.34], [1.8, 14.41, 44.36], [1.71, 12.26, 42.28], [3.79, 14.49, 42.43], [3.64, 14.32, 40.57], [3.78, 12.55, 40.48], [1.83, 14.48, 40.52]], "relaxed_positions_A": [[0.0, 0.01, 6.81], [0.0, 2.33, 8.08], [0.0, 2.32, 10.87], [0.0, 0.0, 12.14], [2.01, 1.16, 15.26], [0.0, 0.0, 16.53], [0.0, 0.0, 19.32], [2.01, 1.16, 20.58], [0.0, 0.0, 23.71], [0.0, 2.32, 24.97], [0.0, 2.32, 27.76], [0.0, 0.0, 29.03], [2.01, 1.16, 32.15], [0.0, 20.92, 33.41], [4.03, 0.02, 36.2], [2.02, 1.19, 37.45], [2.02, 3.49, 6.81], [2.02, 5.82, 8.08], [2.01, 5.81, 10.87], [2.01, 3.49, 12.14], [0.0, 4.65, 15.26], [2.01, 3.49, 16.53], [2.01, 3.49, 19.32], [0.0, 4.65, 20.58], [2.01, 3.49, 23.71], [2.01, 5.81, 24.97], [2.01, 5.81, 27.76], [2.01, 3.49, 29.03], [0.0, 4.65, 32.15], [2.01, 3.5, 33.42], [2.01, 3.53, 36.21], [4.02, 4.72, 37.44], [0.0, 6.98, 6.81], [0.0, 9.3, 8.08], [0.0, 9.3, 10.87], [0.0, 6.97, 12.14], [2.01, 8.14, 15.26], [0.0, 6.97, 16.53], [0.0, 6.97, 19.32], [2.01, 8.14, 20.58], [0.0, 6.97, 23.71], [0.0, 9.3, 24.97], [0.0, 9.3, 27.76], [0.0, 6.97, 29.03], [2.01, 8.14, 32.15], [4.03, 6.98, 33.41], [4.01, 7.05, 36.18], [1.99, 8.13, 37.49], [2.02, 10.47, 6.81], [2.02, 12.79, 8.08], [2.01, 12.78, 10.87], [2.01, 10.46, 12.14], [0.0, 11.62, 15.26], [2.01, 10.46, 16.53], [2.01, 10.46, 19.32], [0.0, 11.62, 20.58], [2.01, 10.46, 23.71], [2.01, 12.78, 24.97], [2.01, 12.78, 27.76], [2.01, 10.46, 29.03], [0.0, 11.62, 32.15], [2.01, 10.46, 33.42], [2.0, 10.42, 36.2], [4.02, 11.56, 37.47], [0.0, 13.95, 6.81], [0.0, 16.28, 8.08], [0.0, 16.27, 10.87], [0.0, 13.95, 12.14], [2.01, 15.11, 15.26], [0.0, 13.95, 16.53], [0.0, 13.95, 19.32], [2.01, 15.11, 20.58], [0.0, 13.95, 23.71], [0.0, 16.27, 24.97], [0.0, 16.27, 27.76], [0.0, 13.95, 29.03], [2.01, 15.11, 32.15], [0.0, 13.93, 33.41], [0.01, 13.9, 36.2], [2.03, 15.09, 37.46], [2.02, 17.44, 6.81], [2.02, 19.76, 8.08], [2.01, 19.76, 10.87], [2.01, 17.43, 12.14], [0.0, 18.6, 15.26], [2.01, 17.43, 16.53], [2.01, 17.43, 19.32], [0.0, 18.6, 20.58], [2.01, 17.43, 23.71], [2.01, 19.76, 24.97], [2.01, 19.76, 27.76], [2.01, 17.43, 29.03], [0.0, 18.6, 32.15], [2.01, 17.44, 33.43], [2.01, 17.42, 36.23], [4.01, 18.61, 37.48], [1.72, 16.37, 57.91], [3.79, 18.65, 57.98], [3.7, 18.43, 56.11], [3.76, 16.57, 56.11], [1.78, 18.58, 56.09], [1.72, 16.4, 54.09], [3.79, 18.63, 54.1], [3.69, 18.41, 52.15], [3.76, 16.61, 52.16], [1.79, 18.59, 52.16], [1.72, 16.4, 50.19], [3.79, 18.62, 50.2], [3.69, 18.41, 48.23], [3.76, 16.61, 48.23], [1.79, 18.59, 48.23], [1.72, 16.4, 46.27], [3.79, 18.62, 46.27], [3.67, 18.43, 44.33], [3.76, 16.62, 44.33], [1.81, 18.6, 44.3], [1.72, 16.44, 42.31], [3.8, 18.6, 42.31], [3.67, 18.36, 40.44], [3.79, 16.59, 40.39], [1.87, 18.59, 40.33], [1.72, 20.55, 57.91], [3.79, 1.91, 57.98], [3.7, 1.69, 56.11], [3.76, 20.76, 56.11], [1.78, 1.84, 56.09], [1.72, 20.58, 54.09], [3.79, 1.89, 54.1], [3.69, 1.68, 52.15], [3.76, 20.79, 52.16], [1.79, 1.86, 52.16], [1.72, 20.58, 50.19], [3.79, 1.89, 50.2], [3.69, 1.68, 48.23], [3.76, 20.79, 48.23], [1.79, 1.86, 48.23], [1.72, 20.58, 46.27], [3.79, 1.89, 46.27], [3.67, 1.63, 44.35], [3.76, 20.75, 44.32], [1.8, 1.83, 44.34], [1.72, 20.57, 42.22], [3.8, 1.86, 42.41], [3.66, 1.73, 40.56], [3.79, 20.89, 40.39], [1.83, 1.93, 40.48], [1.72, 3.82, 57.91], [3.79, 6.1, 57.98], [3.7, 5.88, 56.11], [3.76, 4.02, 56.11], [1.78, 6.03, 56.09], [1.72, 3.85, 54.09], [3.79, 6.08, 54.1], [3.69, 5.86, 52.15], [3.76, 4.05, 52.16], [1.79, 6.04, 52.16], [1.72, 3.85, 50.19], [3.79, 6.07, 50.2], [3.69, 5.86, 48.23], [3.76, 4.05, 48.23], [1.79, 6.04, 48.23], [1.72, 3.85, 46.27], [3.79, 6.07, 46.27], [3.67, 5.9, 44.33], [3.76, 4.09, 44.32], [1.81, 6.07, 44.29], [1.72, 3.85, 42.36], [3.81, 6.07, 42.3], [3.68, 5.75, 40.47], [3.79, 3.98, 40.5], [1.87, 6.0, 40.31], [1.72, 8.0, 57.91], [3.79, 10.28, 57.98], [3.7, 10.06, 56.11], [3.76, 8.2, 56.11], [1.78, 10.21, 56.09], [1.72, 8.03, 54.09], [3.79, 10.26, 54.1], [3.69, 10.04, 52.15], [3.76, 8.24, 52.16], [1.79, 10.22, 52.16], [1.72, 8.03, 50.19], [3.79, 10.26, 50.2], [3.69, 10.04, 48.23], [3.76, 8.24, 48.23], [1.79, 10.22, 48.23], [1.72, 8.03, 46.27], [3.79, 10.26, 46.27], [3.67, 10.04, 44.32], [3.77, 8.22, 44.29], [1.81, 10.21, 44.31], [1.73, 8.06, 42.17], [3.8, 10.27, 42.34], [3.69, 10.15, 40.47], [3.8, 8.39, 40.35], [1.86, 10.35, 40.35], [1.72, 12.19, 57.91], [3.79, 14.46, 57.98], [3.7, 14.24, 56.11], [3.76, 12.39, 56.11], [1.78, 14.39, 56.09], [1.72, 12.21, 54.09], [3.79, 14.44, 54.1], [3.69, 14.23, 52.15], [3.76, 12.42, 52.16], [1.79, 14.41, 52.16], [1.72, 12.21, 50.19], [3.79, 14.44, 50.2], [3.69, 14.23, 48.23], [3.76, 12.42, 48.23], [1.79, 14.41, 48.23], [1.72, 12.21, 46.27], [3.79, 14.44, 46.27], [3.67, 14.22, 44.35], [3.76, 12.42, 44.32], [1.8, 14.41, 44.34], [1.72, 12.26, 42.28], [3.79, 14.49, 42.41], [3.66, 14.31, 40.57], [3.79, 12.54, 40.47], [1.83, 14.47, 40.49]], "largest_force_eV_per_A": 0.063}, "notes_on_the_results": {"warnings": ["In the slab of BaTiO₃, the elements' potentials have shifted from the bulk's by amounts that differ by 0.43 eV, and their mean places its edges."]}, "run_times": ["structure search with the learned potential PET-MAD and D3 (221 atoms): 493 s on 16 vCPUs (Intel Xeon).", "r²SCAN+rVV10 potentials and edges of a bulk crystal in our DFT code, 2 runs (5 to 8 atoms): 7 to 17 s each on 16 vCPUs (AMD EPYC, Intel Xeon).", "HSE06 band edges of a bulk crystal in our DFT code, 2 runs (5 to 8 atoms): 10 to 19 s each on 16 vCPUs (AMD EPYC, Intel Xeon).", "r²SCAN+rVV10 relaxation of a slab in our DFT code, 5 runs (96 to 221 atoms): 72 to 2,355 s each on 16 vCPUs (AMD EPYC, Intel Xeon).", "r²SCAN+rVV10 single point of a slab in our DFT code, 2 runs (221 atoms): 573 to 612 s each on 60 vCPUs (AMD EPYC).", "r²SCAN+rVV10 single point of a slab in our DFT code, 3 runs (96 to 125 atoms): 198 to 282 s each on 16 vCPUs (AMD EPYC, Intel Xeon)."]}